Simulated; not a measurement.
{"formula": "Cs2La2Ti3O10", "space_group": "Fmm2", "property": "band gap", "method": {"name": "HSE06, without phonons or spin–orbit coupling, but for the values that name the coupling", "program": "dft", "known_error": "In our tests on 25 oxides of early transition metals to which it gave 2 to 4 eV, HSE06 missed the measured gap, mostly an edge of absorption, by 0.4 eV on average, and was usually too wide."}, "notes": ["Coordinates of k are in the reciprocal axes of the conventional cell."], "structure": {"cell": {"a": 5.544, "b": 32.296, "c": 5.546}, "sites": [["Cs", "8c", 0, 0.2044, 0], ["La", "8c", 0, 0.0656, 0.005], ["Ti", "4a", 0, 0, 0.5032], ["Ti", "8c", 0, 0.1275, 0.5011], ["O", "8c", 0, 0.0589, 0.4941], ["O", "8c", 0, 0.1815, 0.4997], ["O", "8d", 0.2479, 0, 0.2423], ["O", "16e", 0.2495, 0.1159, 0.7496]], "relaxed_in": "r²SCAN", "starting_structure": "a guess, made by putting other elements into another crystal's structure, and relaxing or resizing it with learned potentials"}, "values": {"band_gap_eV": 3.54, "gap_type": "indirect", "valence_top_at": "zone-boundary point k = (1, 0, 0)", "conduction_bottom_at": "Γ", "least_direct_gap_eV": 3.8, "least_direct_gap_at": "zone-boundary point k = (0, 1, 0)", "band_gap_with_spin_orbit_eV": 3.54}, "ground_state": {"method": "r²SCAN", "program": "dft", "energy_above_hull_meV_per_atom": 3, "band_gap_eV": 2.48, "magnetic_order": "none"}, "notes_on_the_results": {"notes": ["Spin–orbit coupling doesn't change the gap in r²SCAN on this structure, and so is taken not to change HSE06's.", "The remaining notes are on the crystal's structure and ground state.", "The crystal's structure is within 0.1 Å of space group I4/mmm."]}, "run_times": {"this_property": ["HSE06 single point with band energies (17 atoms, 49 k-points, bands at 5 k-points): 40 s on 16 vCPUs (Intel Xeon).", "r²SCAN+SOC single point with band energies (17 atoms, 40 k-points, with a search for the band edges over many further k-points): 53 s on 16 vCPUs (Intel Xeon).", "Together these used 25 vCPU-minutes.", "Of these, the runs added for a study of the band edges with spin–orbit coupling (methods run: r²SCAN+SOC) used 14 vCPU-minutes.", "A calculation may also rest on runs that weren't added for it."]}}